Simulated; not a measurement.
{"formula": "Mn3NiAs2", "space_group": "Pmc2_1", "property": "magnetic ground state among collinear orders", "method": {"name": "r²SCAN", "program": "dft", "known_error": "On metals of V to Ni other than oxides and halides in our tests, it told rightly whether a magnet has a net moment or is an antiferromagnet in 82 of 96, made strong magnets' net moments 14% too large on average, and gave moments to 13 of 22 that have no magnetic order. Its competing phases and elements may have used any of our builds. Put on one zero, their energies agreed within 0.13 meV per atom in nine of ten, but about one magnetic run in fifty ended in another state."}, "notes": ["The moments are spins alone, and a site's is that within a sphere whose radius is about 0.4 of its atom's shortest bond.", "A label such as Mn1 counts that element's sites, in the structure's order.", "Plain r²SCAN's moments in the antiferromagnetic metals that we tested were about right where the measured ones are large, but 1 to 2 μB too high where those are about 2 μB or less. Plain r²SCAN also gives moments, small or large, to many metals that have no magnetic order.", "r²SCAN's large moments on Mn made several metals' volumes over 5% too large in our tests."], "caution": "Some of these results are doubtful; see the notes after them.", "values": {"magnetic_order": "antiferromagnetic", "kind_of_order_is_decided_in_this_method": true, "net_moment_μB_per_formula_unit": 0.0, "site_moments_μB": {"Mn1": [3.94, -3.94], "Mn2": [3.5, -3.5], "Mn3": [3.95, -3.95], "Ni": [0.13, -0.13], "As1": [0.03, -0.03]}, "list_of_orders": [{"order": "the ground state's order (spins opposed in all of the Mn1–Mn2 pairs at 2.78 Å, all of the Mn2–Mn3 pairs at 2.86 Å, all at 3.01 Å and all of the Mn1–Mn3 pairs at 3.25 Å)", "energy_meV_per_magnetic_atom": -235}, {"order": "spins opposed in all of the Mn1–Mn2 pairs at 2.78 Å, all of the Mn2–Mn3 pairs at 2.86 Å, all at 3.01 Å and none of the Mn1–Mn3 pairs at 3.25 Å", "energy_meV_per_magnetic_atom": -210}, {"order": "spins opposed in all of the Mn1–Mn2 pairs at 2.78 Å, none of the Mn2–Mn3 pairs at 2.86 Å, all at 3.01 Å and all of the Mn1–Mn3 pairs at 3.25 Å", "energy_meV_per_magnetic_atom": -199}, {"order": "parallel spins", "energy_meV_per_magnetic_atom": 0}]}, "structure": {"cell": {"a": 3.789, "b": 7.156, "c": 6.594}, "sites": [["Mn", "2a", 0, 0.0641, 0], ["Mn", "2a", 0, 0.3155, 0.4123], ["Mn", "2b", 0.5, 0.426, 0.0775], ["Ni", "2b", 0.5, 0.1895, 0.6485], ["As", "2a", 0, 0.3626, 0.7928], ["As", "2b", 0.5, 0.12, 0.2815]], "relaxed_in": "r²SCAN", "starting_structure": "a guess, made by putting other elements into another crystal's structure, and relaxing or resizing it with learned potentials"}, "ground_state": {"method": "r²SCAN", "program": "dft", "energy_above_hull_meV_per_atom": 21}, "notes_on_the_results": {"notes": ["By their coarse meshes of k-points, the list's energies can be several meV off.", "Spins are opposed in all of the Mn1–Mn2 pairs at 2.78 Å and in all of the Mn2–Mn3 pairs at 2.86 Å.", "This is the lowest state found from 55 collinear starts. The list's distances and energies, per Mn, are from rougher runs with fewer k-points, on one structure close to the final one. With the two compared states relaxed and with the full k-points, this state lies 172 meV per Mn below parallel spins. The list leaves out further states, from −186 up."]}}